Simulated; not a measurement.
{"material": "Fm-3m HfO₂(111) on I4₁/amd CaCrO₄(100)", "family": "junctions of semiconductors and insulators", "design": {"substrate": "CaCrO4", "film": "HfO2 Fm-3m", "fit": 1}, "method": "One abrupt interface between two stoichiometric slabs in vacuum, at 0 K, with the film strained to the substrate. Indices are on the axes of each space group's standard setting. Each crystal was relaxed beforehand in r²SCAN+rVV10 in VASP. The learned potential PET-MAD ranked its faces and endings, and with D3 chose the arrangement, and but for magnetic metals and some other magnets set the film's thinning and inner displacements and each slab's far face, which DFT holds as they are. r²SCAN+rVV10 in our DFT code (PAW, 480 eV, dipole correction) relaxed up to 6 Å on each side of the interface, and the same atoms of each slab alone, for up to three pairs of endings. The values are those of the pair with the highest work of separation less the cost of its two cuts, which is the potential's less what the bare slabs gain in DFT. Band edges are those of the unstrained bulk crystals in HSE06, plus any spin–orbit shift from r²SCAN in VASP, lined up by the atoms' potentials in each slab's middle, and followed to the interface along any field there.", "check_against_measurements": {"summary": "The valence offsets were compared with published measurements on 103 pairs, whatever face was measured, and the conduction offsets on 40, many of them derived from measured gaps. They were 0.91 and 0.93 eV off (root mean square). Half of the valence offsets were within 0.38 eV, but 19 missed by over 1 eV, and the worst by 3.9 eV. Sorted afterwards, those with a face that is said to be made neutral by a partly filled plane, or with a warning of a field, did no better than predicting no change, and those with a gap of over 6 eV were about 1.2 eV off. The work and the dipole are unchecked. About a fifth of the library was added after this comparison: most of its magnets, ordered alloys and semimetals, every crystal of over 24 atoms, and those with Pr, Nd or a noble gas.", "properties": {"valence offset": {"bar": "missed, with a mean error in a change of 0.92 eV, against a bar of 0.35 and 1.76 for predicting no change", "least_change_taken_as_resolved": "0.95 eV"}, "conduction offset": {"bar": "missed, with a mean error in a change of 0.70 eV, against a bar of 0.35 and 1.42 for predicting no change", "least_change_taken_as_resolved": "0.95 eV"}}}, "known_limit": "Our DFT code often warns that a k-mesh, which is shifted off Γ, lacks the crystal's symmetry. For 107 bulk crystals with that warning, the HSE06 gaps were within 0.1 eV of VASP's. Its effect on the slabs is untested.", "warnings": ["Nothing tests how far the two crystals would react in time, or whether this interface could be grown. Other faces, endings or oxygen contents can give very different values."], "substrate": {"formula": "CaCrO4", "space_group": "I4_1/amd", "lattice_lengths_A": [7.217, 7.217, 6.256], "face": "(100)", "cells_in_the_ending": 1, "outer_planes_before_relaxing": "O₂, Ca₂Cr₂O₄ at 1.3 Å, O₂ at 2.6 Å", "on_the_relaxed_bare_face": "each element's outermost atom lies at a depth of 0.0 Å for O, 1.2 Å for Cr and 1.3 Å for Ca", "hse06_gap_eV": 3.56, "r2scan_rvv10_gap_without_spin_orbit_coupling_eV": 2.47, "spin_orbit_coupling_included": false, "bare_ionisation_energy_eV": 8.56, "bare_electron_affinity_eV": 5.0}, "film": {"formula": "HfO2", "space_group": "Fm-3m", "lattice_lengths_A": [5.038, 5.038, 5.038], "face": "(111)", "cells_in_the_ending": 1, "outer_planes_before_relaxing": "O, Hf at 0.7 Å, O at 1.5 Å, O at 2.9 Å", "on_the_relaxed_bare_face": "each element's outermost atom lies at a depth of 0.0 Å for O and 0.8 Å for Hf", "note": "The lattice lengths are the unstrained crystal's, and the bare levels the strained film's.", "hse06_gap_eV": 5.43, "r2scan_rvv10_gap_without_spin_orbit_coupling_eV": 4.29, "spin_orbit_coupling_included": true, "bare_ionisation_energy_eV": 7.76, "bare_electron_affinity_eV": 2.33}, "fit": "4 cells of HfO₂(111) on 1 of CaCrO₄(100), with [1-21] along [001], in 45.2 Å² and 144 atoms; the film is strained by +1.4% and +1.3% in the plane and −1.4% along its normal", "values": {"valence_offset_eV": 0.88, "conduction_offset_eV": 2.75, "work_of_separation_J_per_m2": 1.01, "shortest_distance_across_A": 2.14, "interface_dipole_eV": 0.08, "alignment": "staggered (type II), with the lower conduction edge in CaCrO₄ and the higher valence edge in HfO₂"}, "standard_errors": {}, "definitions": {"valence_offset_eV": "The film's valence edge less the substrate's.", "conduction_offset_eV": "The film's conduction edge less the substrate's.", "work_of_separation_J_per_m2": "The energy to part the interface into two relaxed slabs, with the film still strained.", "shortest_distance_across_A": "The shortest distance between an atom of the substrate and one of the film.", "interface_dipole_eV": "How far joining raises the film's levels against the substrate's, from where a common vacuum level puts them."}, "search": ["the learned potential PET-MAD, with D3's dispersion, relaxed 32 placings, and has a work of separation of 0.99 J/m² for this one", "CaCrO₄ ends, before relaxing and in one cell of its face, in O₂, Ca₂Cr₂O₄ at 1.3 Å, O₂ at 2.6 Å", "HfO₂ ends, before relaxing and in one cell of its face, in O, Hf at 0.7 Å, O at 1.5 Å, O at 2.9 Å"], "other_endings": [], "bonding": "shortest distance across 2.14 Å (Hf–O, the film's atom first); contacts within 1.17 times their covalent radii and 0.7 Å of both atoms' shortest: Hf–O 4.4 per nm² at 2.14–2.17 Å, O–Ca 4.4 per nm² at 2.42–2.43 Å", "structure": {"cell_A": [[6.256, 0.0, 0.0], [0.0, 7.217, 0.0], [0.0, 0.0, 50.4]], "symbols": "O O Ca Ca Cr Cr O O O O O O O O Ca Ca Cr Cr O O O O O O O O Ca Ca Cr Cr O O O O O O O O Ca Ca Cr Cr O O O O O O O O Ca Ca Cr Cr O O O O O O O Hf O O Hf O O Hf O O Hf O O Hf O O Hf O O Hf O O Hf O O Hf O O Hf O O Hf O O Hf O O Hf O O Hf O O Hf O O Hf O O Hf O O Hf O O Hf O O Hf O O Hf O O Hf O O Hf O O Hf O O Hf O O Hf O O Hf O O Hf O", "substrate_atoms": 60, "positions_from_the_learned_potential_A": [[2.12, 7.2, 6.67], [2.57, 3.6, 6.67], [4.64, 3.6, 8.02], [0.05, 7.21, 8.02], [3.16, 7.21, 7.9], [1.54, 3.6, 7.9], [4.18, 5.91, 7.86], [0.52, 4.9, 7.86], [4.17, 1.29, 7.85], [0.52, 2.3, 7.85], [2.51, 3.59, 9.24], [2.19, 7.21, 9.24], [5.25, 3.6, 10.25], [5.7, 0.0, 10.25], [1.58, 7.22, 11.53], [3.12, 3.61, 11.53], [6.25, 3.61, 11.55], [4.7, 7.22, 11.55], [0.99, 2.31, 11.56], [3.7, 1.3, 11.55], [0.99, 4.91, 11.55], [3.71, 5.91, 11.55], [5.7, 7.22, 12.84], [5.25, 3.61, 12.84], [2.12, 0.0, 13.83], [2.57, 3.61, 13.83], [4.69, 3.61, 15.14], [0.0, 0.0, 15.14], [3.13, 0.0, 15.14], [1.56, 3.61, 15.14], [4.14, 5.91, 15.14], [0.55, 4.92, 15.14], [4.14, 1.31, 15.14], [0.55, 2.3, 15.14], [2.57, 3.61, 16.45], [2.12, 0.0, 16.45], [5.25, 3.61, 17.44], [5.7, 0.0, 17.44], [1.55, 0.0, 18.7], [3.13, 3.61, 18.72], [6.24, 3.61, 18.75], [4.7, 7.22, 18.74], [0.98, 2.31, 18.77], [3.7, 1.3, 18.74], [0.98, 4.91, 18.76], [3.7, 5.92, 18.74], [5.68, 7.22, 20.05], [5.24, 3.61, 20.06], [2.17, 0.0, 20.97], [2.58, 3.63, 21.03], [4.68, 3.62, 22.46], [0.05, 0.01, 22.38], [3.19, 0.01, 22.24], [1.49, 3.62, 22.23], [4.18, 5.93, 22.29], [0.52, 4.93, 22.18], [4.18, 1.31, 22.27], [0.52, 2.31, 22.17], [2.4, 3.61, 23.61], [2.17, 0.01, 23.55], [4.4, 3.62, 43.73], [2.31, 3.61, 42.96], [3.36, 5.42, 42.24], [2.32, 3.62, 40.85], [3.35, 5.42, 40.12], [4.4, 3.62, 39.42], [3.36, 5.42, 37.95], [4.4, 3.62, 37.24], [2.31, 3.62, 36.54], [4.4, 3.62, 35.08], [2.31, 3.62, 34.38], [3.36, 5.42, 33.67], [2.31, 3.62, 32.21], [3.36, 5.42, 31.51], [4.4, 3.62, 30.8], [3.4, 5.46, 29.29], [4.42, 3.62, 28.68], [2.27, 3.62, 27.97], [4.36, 3.62, 26.63], [2.53, 3.62, 25.75], [3.49, 5.47, 25.08], [4.4, 0.01, 43.73], [2.31, 0.0, 42.96], [3.36, 1.81, 42.24], [2.32, 0.01, 40.85], [3.35, 1.81, 40.12], [4.4, 0.01, 39.42], [3.36, 1.81, 37.95], [4.4, 0.01, 37.24], [2.31, 0.01, 36.54], [4.4, 0.01, 35.08], [2.31, 0.01, 34.38], [3.36, 1.81, 33.67], [2.31, 0.01, 32.21], [3.36, 1.81, 31.51], [4.4, 0.01, 30.8], [3.4, 1.78, 29.29], [4.5, 0.01, 28.67], [2.09, 0.01, 27.79], [4.34, 0.0, 26.63], [2.5, 0.01, 25.7], [3.49, 1.77, 25.09], [1.28, 5.42, 43.73], [5.44, 5.42, 42.96], [0.23, 0.01, 42.24], [5.44, 5.42, 40.85], [0.22, 0.01, 40.12], [1.27, 5.42, 39.42], [0.23, 0.01, 37.95], [1.27, 5.42, 37.24], [5.44, 5.42, 36.54], [1.27, 5.42, 35.08], [5.44, 5.42, 34.38], [0.23, 0.01, 33.67], [5.44, 5.42, 32.21], [0.23, 0.01, 31.51], [1.27, 5.42, 30.8], [0.2, 0.01, 29.39], [1.27, 5.41, 28.57], [5.54, 5.43, 27.87], [1.26, 5.27, 26.26], [5.44, 5.41, 25.74], [6.09, 0.01, 24.81], [1.28, 1.81, 43.73], [5.44, 1.81, 42.96], [0.23, 3.62, 42.24], [5.44, 1.81, 40.85], [0.22, 3.62, 40.12], [1.27, 1.81, 39.42], [0.23, 3.62, 37.95], [1.27, 1.81, 37.24], [5.44, 1.81, 36.54], [1.27, 1.81, 35.08], [5.44, 1.81, 34.38], [0.23, 3.62, 33.67], [5.44, 1.81, 32.21], [0.23, 3.62, 31.51], [1.27, 1.81, 30.8], [0.19, 3.62, 29.37], [1.27, 1.82, 28.57], [5.54, 1.8, 27.87], [1.26, 1.96, 26.27], [5.44, 1.82, 25.74], [5.79, 3.61, 24.64]], "relaxed_positions_A": [[2.12, 7.2, 6.67], [2.57, 3.6, 6.67], [4.64, 3.6, 8.02], [0.05, 7.21, 8.02], [3.16, 7.21, 7.9], [1.54, 3.6, 7.9], [4.18, 5.91, 7.86], [0.52, 4.9, 7.86], [4.17, 1.29, 7.85], [0.52, 2.3, 7.85], [2.51, 3.59, 9.24], [2.19, 7.21, 9.24], [5.25, 3.6, 10.25], [5.7, 0.0, 10.25], [1.58, 7.22, 11.53], [3.12, 3.61, 11.53], [6.25, 3.61, 11.55], [4.7, 7.22, 11.55], [0.99, 2.31, 11.56], [3.7, 1.3, 11.55], [0.99, 4.91, 11.55], [3.71, 5.91, 11.55], [5.7, 7.22, 12.84], [5.25, 3.61, 12.84], [2.12, 0.0, 13.83], [2.57, 3.61, 13.83], [4.69, 3.61, 15.14], [0.0, 0.0, 15.14], [3.13, 0.0, 15.14], [1.56, 3.61, 15.14], [4.14, 5.91, 15.14], [0.55, 4.92, 15.14], [4.14, 1.31, 15.14], [0.55, 2.3, 15.14], [2.57, 3.61, 16.45], [2.12, 0.0, 16.45], [5.25, 3.61, 17.44], [5.7, 0.0, 17.44], [1.55, 0.0, 18.71], [3.13, 3.61, 18.73], [6.24, 3.61, 18.75], [4.69, 7.22, 18.74], [0.99, 2.31, 18.76], [3.7, 1.3, 18.73], [0.99, 4.91, 18.75], [3.7, 5.92, 18.73], [5.69, 7.22, 20.05], [5.24, 3.61, 20.05], [2.18, 0.01, 20.97], [2.59, 3.62, 21.03], [4.69, 3.62, 22.46], [0.05, 0.01, 22.39], [3.19, 0.01, 22.24], [1.5, 3.62, 22.24], [4.18, 5.93, 22.29], [0.53, 4.93, 22.18], [4.18, 1.31, 22.29], [0.53, 2.3, 22.18], [2.41, 3.62, 23.62], [2.17, 0.01, 23.55], [4.4, 3.62, 43.73], [2.31, 3.61, 42.96], [3.36, 5.42, 42.24], [2.31, 3.61, 40.84], [3.35, 5.42, 40.12], [4.4, 3.62, 39.42], [3.35, 5.42, 37.95], [4.4, 3.62, 37.24], [2.31, 3.62, 36.54], [4.4, 3.62, 35.08], [2.31, 3.62, 34.38], [3.35, 5.42, 33.67], [2.31, 3.62, 32.21], [3.35, 5.42, 31.51], [4.4, 3.62, 30.8], [3.39, 5.46, 29.29], [4.42, 3.62, 28.68], [2.27, 3.62, 27.97], [4.37, 3.62, 26.63], [2.53, 3.62, 25.76], [3.47, 5.47, 25.09], [4.4, 0.01, 43.73], [2.31, 0.0, 42.96], [3.36, 1.81, 42.24], [2.31, 0.01, 40.84], [3.35, 1.81, 40.12], [4.4, 0.01, 39.42], [3.35, 1.81, 37.95], [4.4, 0.01, 37.24], [2.31, 0.01, 36.54], [4.4, 0.01, 35.08], [2.31, 0.01, 34.38], [3.35, 1.81, 33.67], [2.31, 0.01, 32.21], [3.35, 1.81, 31.51], [4.4, 0.01, 30.8], [3.39, 1.77, 29.29], [4.48, 0.01, 28.66], [2.1, 0.01, 27.79], [4.34, 0.01, 26.61], [2.49, 0.01, 25.7], [3.47, 1.77, 25.1], [1.27, 5.42, 43.73], [5.44, 5.42, 42.96], [0.23, 0.01, 42.24], [5.44, 5.42, 40.84], [0.22, 0.01, 40.12], [1.27, 5.42, 39.42], [0.23, 0.01, 37.95], [1.27, 5.42, 37.24], [5.44, 5.42, 36.54], [1.27, 5.42, 35.08], [5.44, 5.42, 34.38], [0.23, 0.01, 33.67], [5.44, 5.42, 32.21], [0.23, 0.01, 31.51], [1.27, 5.42, 30.8], [0.2, 0.01, 29.39], [1.27, 5.41, 28.57], [5.53, 5.43, 27.88], [1.25, 5.27, 26.28], [5.44, 5.41, 25.74], [6.09, 0.01, 24.81], [1.27, 1.81, 43.73], [5.44, 1.81, 42.96], [0.23, 3.62, 42.24], [5.44, 1.81, 40.84], [0.22, 3.62, 40.12], [1.27, 1.81, 39.42], [0.23, 3.62, 37.95], [1.27, 1.81, 37.24], [5.44, 1.81, 36.54], [1.27, 1.81, 35.08], [5.44, 1.81, 34.38], [0.23, 3.62, 33.67], [5.44, 1.81, 32.21], [0.23, 3.62, 31.51], [1.27, 1.81, 30.8], [0.19, 3.62, 29.36], [1.27, 1.82, 28.57], [5.53, 1.8, 27.88], [1.25, 1.96, 26.28], [5.44, 1.82, 25.74], [5.77, 3.62, 24.63]], "largest_force_eV_per_A": 0.079}, "run_times": ["structure search with the learned potential PET-MAD and D3 (144 atoms): 395 s on 16 vCPUs (AMD EPYC).", "r²SCAN+rVV10 potentials and edges of a bulk crystal in our DFT code, 2 runs (3 to 12 atoms): 6 to 7 s each on 16 vCPUs (Intel Xeon).", "HSE06 band edges of a bulk crystal in our DFT code, 2 runs (3 to 12 atoms): 8 to 11 s each on 16 vCPUs (Intel Xeon).", "r²SCAN+rVV10 relaxation of a slab in our DFT code, 3 runs (60 to 144 atoms): 41 to 865 s each on 16 vCPUs (AMD EPYC, Intel Xeon).", "r²SCAN+rVV10 single point of a slab in our DFT code, 3 runs (60 to 144 atoms): 67 to 266 s each on 16 vCPUs (AMD EPYC)."]}